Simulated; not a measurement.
{"series": "Core-level shifts of the host's atoms around a guest on a site of Si next to Ga on a site of Si in α-quartz SiO₂", "what_changes": "the guest and the charge, and with them at times the shape or the kind of site", "about": "These values are gathered from the members' own records, and the series may have further members that aren't given here. A pair of members is compared in the methods that have both. The methods disagree on it if two put it in opposite orders, each by more than any stated margin, and it's otherwise too close to tell if one is within that margin. Signs are counted likewise. A percentage is null where the mean size is within the margin. Agreement between methods doesn't show that they're right.", "quantities": [{"quantity": "the O 1s shift of any O that is bonded to H, or else of the defect's own O, or else of the one whose bonds it changes most, or if our count of bonds finds none, of the one within 5.5 Å that has the largest initial-state shift, against its own site in the perfect crystal (or, if it's on none, the mean of the sites), in eV", "methods_and_checks": ["Each is a ΔSCF shift in VASP, with a whole core hole, on r²SCAN's structure in a cell of 144 sites, and is positive for a higher binding energy. A small v is a vacancy. This method missed its lab check: r²SCAN's shifts of hosts' atoms were a mean 56% off those measured for the same bonds at surfaces, at interfaces and in films, mostly too large at charged defects and too small at neutral ones, and its shifts of guests were 89% off. That of Si–H in silicon had the wrong sign, and no metal's line was checked."], "members": [{"member": "As_Si–Ga_Si(0)", "note": "The O is on or near a site of its own, 1.6 Å from the nearest part of the defect, and has 1 As at 1.65 Å and 1 Ga at 1.89 Å. Another O's initial-state shift in r²SCAN is the other way, -0.98 eV against this one's +0.92.", "r²SCAN": 0.09, "HSE06": 0.14, "PBEsol": 0.08}, {"member": "C_Si–Ga_Si(-1)", "note": "The O is on or near a site of its own, 1.3 Å from the nearest part of the defect, and has 1 C at 1.33 Å and 1 Ga at 1.85 Å.", "r²SCAN": -1.53, "HSE06": -1.54, "PBEsol": -1.47}], "agreement": {"margin": 0.1, "all methods": {"on_each_member's_sign": {"agree": 1, "disagree": 0, "too_close_to_tell": 1}, "on_each_pair's_order": {"agree": 1, "disagree": 0}}, "HSE06 against r²SCAN": {"on_each_member's_sign": {"agree": 1, "disagree": 0, "too_close_to_tell": 1}, "on_each_pair's_order": {"agree": 1, "disagree": 0}, "mean_difference": 0.02, "mean_absolute_difference_as_percent_of_the_mean_size": 3.7, "mean_absolute_difference_in_changes_between_members_as_percent_of_their_mean_size": 3.7}, "PBEsol against r²SCAN": {"on_each_member's_sign": {"agree": 1, "disagree": 0, "too_close_to_tell": 1}, "on_each_pair's_order": {"agree": 1, "disagree": 0}, "mean_difference": 0.025, "mean_absolute_difference_as_percent_of_the_mean_size": 4.3, "mean_absolute_difference_in_changes_between_members_as_percent_of_their_mean_size": 4.3}}}]}